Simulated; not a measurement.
{"formula": "Ti2Pt2In", "space_group": "P4_2/mnm", "property": "orbital make-up of the electronic states", "method": {"name": "r²SCAN, with Löwdin's projections of the states", "program": "our DFT code", "known_error": "In our tests on 61 crystals, our DFT code and VASP agreed within 0.05 eV on a centre and 1 point on a share nine times in ten, but another choice of orbitals often changes a share by 10 to 60% of itself, and typically moves a centre by 0.1 eV, or by 0.3 for an early metal's d and 0.7 for a metal's p."}, "notes": ["Our DFT code projects the states on free atoms' orbitals, made orthogonal by Löwdin's method, and our own script averages over energy, so counts and shares are approximate.", "A shell's centre is the mean energy of the middle 80% of its filled states, over all its element's atoms, and its marks are the means around their 10% and 90% points. Its count includes its share of the bonds, so a formally empty shell has one too.", "Energies are from the Fermi level, and states are counted down to −12 eV, or −17 for Ti 3d, In 5s and In 5p. A shell may have gaps between its marks, so its centre is a mean and needn't be a level. Weight in a distant band can pull a mark far out, and the centre too.", "Densities of states are of both spins, and are converged to about 5%, except beside narrow peaks and in dips. Those at the Fermi level are averaged over about 0.1 eV, so beside a steep edge they take in its tail.", "The rest of the states lies in shells that aren't named, such as most elements' outer s, or in no orbital, as between the atoms. Most metals' empty p shells aren't projected on, so their neighbours' counts and shares take in part of that weight.", "These states are calculated without spin–orbit coupling, which would split In 5p and Pt 5d."], "values": {"filled_shells": {"Ti 3d": {"electrons_per_atom": 2.8, "centre_eV": -2.2, "lower_mark_eV": -5.4, "upper_mark_eV": -0.3}, "Pt 5d": {"electrons_per_atom": 8.9, "centre_eV": -4.05, "lower_mark_eV": -5.6, "upper_mark_eV": -2.3}, "In 5s": {"electrons_per_atom": 1.2, "centre_eV": -6.23, "lower_mark_eV": -8.6, "upper_mark_eV": -1.9}, "In 5p": {"electrons_per_atom": 2.5, "centre_eV": -3.3, "lower_mark_eV": -6.8, "upper_mark_eV": -0.5}}, "states_at_the_fermi_level_per_eV_per_atom": 0.61, "mean_states_per_eV_per_atom_in_ranges_from_the_fermi_level": {"−1.5 to 0 eV": 0.66, "−0.3 to 0 eV": 0.73, "0 to 0.3 eV": 0.52, "0 to 1.5 eV": 0.97}, "shares_at_the_fermi_level_percent": {"Ti 3d": 64, "Pt 5d": 11, "In 5p": 11, "In 5s": 1, "the rest": 14}, "states_at_the_fermi_level_per_eV_per_atom_of_its_element": {"Ti 3d": 0.97, "Pt 5d": 0.17, "In 5s": 0.025, "In 5p": 0.32}}, "structure": {"cell": {"a": 7.279, "c": 6.455}, "sites": [["Ti", "4f", 0.147, 0.147, 0], ["Ti", "4g", 0.3168, 0.6832, 0], ["Pt", "8j", 0.3674, 0.3674, 0.2187], ["In", "4d", 0, 0.5, 0.25]], "relaxed_in": "r²SCAN", "starting_structure": "a guess, made by putting other elements into another crystal's structure, and relaxing or resizing it with learned potentials"}, "ground_state": {"method": "r²SCAN", "program": "our DFT code", "energy_above_hull_meV_per_atom": 0, "magnetic_order": "none"}, "notes_on_the_results": {"notes": ["Within 1.5 eV of the Fermi level the density of states, per eV and atom and averaged over about 0.1 eV, is highest (2.07) at the upper end of that range. Within 1.5 eV of the Fermi level it is lowest (0.38) at the lower end of that range."]}, "run_times": {"this_property": ["Our DFT code, r²SCAN single point with density of states (20 atoms, 150 k-points, 810-point k-mesh for the density of states): 29 s on 16 vCPUs (AMD EPYC)."]}}